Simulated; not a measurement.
{"title": "Ordered monolayers of R–C≡CH (R = butyl) on diamond(111), with one H on each top C atom", "method": "Plane-wave PAW DFT in VASP 6.6.1, at 0 K with no vibrations. rev-vdW-DF2 relaxed the structures, and r²SCAN+rVV10, optB88-vdW and BEEF-vdW are single points on those. The three vdW-DFs use VASP's recommended PAW datasets at 500 eV, and r²SCAN+rVV10 harder ones at 600 eV. The single points have real-space projectors, a dipole correction and on a metal a finer mesh of k-points than the relaxations. Smearing is Gaussian, of 0.15 eV on a metal and otherwise 0.03, and energies are extrapolated to none. At each density, rigid molecules with extended chains were packed from random starts, the learned potential PET-MAD-S with D3 relaxed and varied the best of those, and DFT relaxed the lowest few. The free molecule is the lowest of up to four conformers, with its chain extended.", "known_errors": "This kind of calculation missed our marks against measured monolayers, each of which was compared at its measured density, or else at the one with the lowest energy per molecule. For 33 layers the change of work function was off by 0.5 to 0.6 eV (69 to 87%, by the functional), mostly too negative, which is about as poor as guessing one value. Only 8 of those were measured from a clean face, and there rev-vdW-DF2 was off by 0.4 eV (56%). The tilts of 22 were off by 23° (109%), mostly too large. The thicknesses of 13 were off by 18%, and the densities of 18 by 19%, both mostly too small. The energies are unchecked. A second, harder search of 55 random layers found a packing over 0.1 eV lower for 3 of them, by up to 0.3 eV (16%). It moved their changes of work function, which depend strongly on the packing, by about 0.14 eV (12%) on average, and by up to 1.6 eV. Finer k-points moved 16 layers' energies by at most 0.02 eV (0.3% on average). The layer is a perfect crystal with at most three molecules in its cell, on a flat face. So small a cell can space the heads unevenly, which overstates a layer's crowding. A real layer has disordered chains, domains and pinholes, and may rebuild the face, as thiolates do on Cu, Ag and Au by binding adatoms. The search started from the stated form of the head, with acidic protons free to move, so another form may be lower. No barrier to forming the layer, or to its falling apart, was calculated. The energies leave out the entropy that a gas loses on binding, and any solvent, so they don't by themselves say which density forms. ", "face": {"name": "diamond(111), with one H on each top C atom", "made": "The slab was cut from the bulk crystal, with 3 bilayers and an H-capped back. The lowest bilayer and its H are held. It keeps the lattice constants of r²SCAN+rVV10, and was relaxed again in each layer's own cell."}, "molecule": {"formula": "C₆H₁₀", "smiles": "C#CCCCC", "R": "butyl"}, "equation": "C–H* + R–C≡CH → C–CH=CHR*", "notation": "* marks what is on the face, and a negative energy is downhill from the clean face and the gas. A tilt is from the face's normal, and the thickness runs from the clean face's highest atom to each molecule's highest, both other than H, and is averaged over the cell's molecules. The change of work function is that of the vacuum level over the face, against that under the slab. It leaves out band bending.", "layers": [{"molecules_per_nm²": 5.21, "area_per_molecule_Å²": 19.2, "molecules_in_the_cell": 2, "k_points": "2×4", "energy_of_the_equation_per_molecule_eV": {"rev-vdW-DF2": -1.52, "r²SCAN+rVV10": -1.58, "optB88-vdW": -1.64, "BEEF-vdW": -1.11}, "energy_per_area_in_rev-vdW-DF2_eV_per_nm²": -7.9, "change_of_work_function_eV": {"rev-vdW-DF2": -0.46, "r²SCAN+rVV10": -0.41, "optB88-vdW": -0.42, "BEEF-vdW": -0.42}, "tilt_of_each_tail_degrees": [34, 21], "thickness_Å": 7.4, "gauche_bonds_within_the_cell's_tails": 0, "each_molecule's_bonds_to_the_face_Å": ["C–C 1.53", "C–C 1.53"], "packings_relaxed_with_the_potential": 80, "DFT's_other_packings_above_it_eV_per_molecule": [0.0, 0.01]}, {"molecules_per_nm²": 4.56, "area_per_molecule_Å²": 21.9, "molecules_in_the_cell": 1, "k_points": "3×4", "energy_of_the_equation_per_molecule_eV": {"rev-vdW-DF2": -1.52, "r²SCAN+rVV10": -1.58, "optB88-vdW": -1.64, "BEEF-vdW": -1.16}, "energy_per_area_in_rev-vdW-DF2_eV_per_nm²": -6.9, "change_of_work_function_eV": {"rev-vdW-DF2": -0.5, "r²SCAN+rVV10": -0.45, "optB88-vdW": -0.47, "BEEF-vdW": -0.47}, "tilt_of_each_tail_degrees": [40], "thickness_Å": 6.9, "gauche_bonds_within_the_cell's_tails": 0, "each_molecule's_bonds_to_the_face_Å": ["C–C 1.53"], "packings_relaxed_with_the_potential": 63, "DFT's_other_packings_above_it_eV_per_molecule": [0.05, 0.06]}, {"molecules_per_nm²": 3.65, "area_per_molecule_Å²": 27.4, "molecules_in_the_cell": 1, "k_points": "3×4", "energy_of_the_equation_per_molecule_eV": {"rev-vdW-DF2": -1.48, "r²SCAN+rVV10": -1.55, "optB88-vdW": -1.58, "BEEF-vdW": -1.12}, "energy_per_area_in_rev-vdW-DF2_eV_per_nm²": -5.4, "change_of_work_function_eV": {"rev-vdW-DF2": -0.47, "r²SCAN+rVV10": -0.43, "optB88-vdW": -0.44, "BEEF-vdW": -0.44}, "tilt_of_each_tail_degrees": [55], "thickness_Å": 6.1, "gauche_bonds_within_the_cell's_tails": 0, "each_molecule's_bonds_to_the_face_Å": ["C–C 1.53"], "packings_relaxed_with_the_potential": 67, "DFT's_other_packings_above_it_eV_per_molecule": [0.02, 0.08]}], "between_the_densities": {"molecules_per_nm²_with_the_lowest_energy_per_molecule": {"rev-vdW-DF2": 4.56, "r²SCAN+rVV10": 5.21, "optB88-vdW": 5.21, "BEEF-vdW": 4.56}, "one_density_is_within_0.05_eV_of_the_lowest_in_every_method": true, "energy_of_each_added_molecule_eV": {"from 3.65 to 4.56 per nm²": {"rev-vdW-DF2": -1.7, "r²SCAN+rVV10": -1.7, "optB88-vdW": -1.9, "BEEF-vdW": -1.3}, "from 4.56 to 5.21 per nm²": {"rev-vdW-DF2": -1.5, "r²SCAN+rVV10": -1.6, "optB88-vdW": -1.6, "BEEF-vdW": -0.7}}, "note": "An added molecule's energy is a small difference between two layers, which magnifies their errors several times."}, "structure_of_one_layer": {"molecules_per_nm²": 3.65, "cell_Å": [[-6.288, 2.178, 0.0], [0.0, -4.357, 0.0], [0.0, 0.0, 36.0]], "atoms_Å": ["C -3.77 0.73 2.10 held", "H -3.77 0.73 1.00 held", "C -5.03 0.00 2.61 held", "C -2.52 -0.00 4.16", "C -3.78 -0.73 4.68", "C -1.26 -0.72 6.20", "C -2.50 -1.45 6.70", "H -2.44 -1.44 7.81", "C -5.03 -1.45 2.10 held", "H -5.03 -1.45 1.00 held", "C 0.00 0.00 2.61 held", "C -3.77 -2.18 4.16", "C -5.03 1.46 4.68", "C -2.52 -2.91 6.21", "C -3.77 0.72 6.71", "H -3.74 0.69 7.82", "C -1.26 -3.63 2.10 held", "H -1.26 -3.63 1.00 held", "C -2.52 0.00 2.61 held", "C 0.00 0.00 4.16", "C -1.26 -0.73 4.66", "C -5.03 1.45 6.24", "C -0.01 -1.44 6.71", "H -0.03 -1.40 7.81", "C -2.52 -1.45 2.10 held", "H -2.52 -1.45 1.00 held", "C -3.77 -2.18 2.61 held", "C -1.26 -2.18 4.16", "C -2.52 -2.90 4.67", "C -0.00 -2.90 6.25", "C -1.27 -3.64 6.70", "H -1.32 -3.67 7.81", "C 0.00 -1.45 2.10 held", "H 0.00 -1.45 1.00 held", "C -1.26 -2.18 2.61 held", "C -5.03 0.00 4.17", "C 0.00 -2.91 4.68", "C -3.77 -0.73 6.23", "C -5.04 -1.45 6.79", "C -4.93 -1.50 8.31", "C -5.69 -1.09 9.34", "C -5.32 -1.32 10.79", "C -3.95 -1.93 11.06", "C -3.66 -2.13 12.55", "C -2.26 -2.68 12.80", "H -4.02 -2.00 8.63", "H -6.64 -0.57 9.21", "H -5.40 -0.36 11.33", "H -6.10 -1.96 11.25", "H -3.86 -2.91 10.54", "H -3.16 -1.28 10.62", "H -3.78 -1.16 13.07", "H -4.42 -2.81 12.98", "H -1.49 -1.99 12.42", "H -2.07 -2.85 13.87", "H -2.12 -3.65 12.28"]}, "run_times": ["rev-vdW-DF2 relaxation of a molecule in VASP, with the learned potential PET-MAD-S choosing the steps (16 atoms): 193 s on 32 vCPUs (AMD EPYC).", "single points of a molecule in VASP, in rev-vdW-DF2, optB88-vdW, BEEF-vdW (16 atoms): 269 s on 32 vCPUs (AMD EPYC).", "single points of a molecule in VASP, in r²SCAN+rVV10 (16 atoms): 218 s on 32 vCPUs (AMD EPYC).", "search over packings with the learned potential PET-MAD-S and D3 (88 atoms): 545 s on 32 vCPUs (AMD EPYC).", "rev-vdW-DF2 relaxation in VASP, with the learned potential PET-MAD-S choosing the steps, 8 runs (56 to 88 atoms): 269 to 1,217 s each on 32 vCPUs (AMD EPYC, Intel Xeon).", "single points in VASP, in rev-vdW-DF2, optB88-vdW, BEEF-vdW, 3 runs (56 to 88 atoms): 240 to 499 s each on 32 vCPUs (AMD EPYC, Intel Xeon).", "single points in VASP, in r²SCAN+rVV10, 6 runs (32 to 88 atoms): 151 to 644 s each on 32 vCPUs (AMD EPYC, Intel Xeon).", "single points in VASP, in rev-vdW-DF2, with spin, 2 runs (56 to 88 atoms): 161 to 318 s each on 32 vCPUs (AMD EPYC, Intel Xeon).", "search over packings with the learned potential PET-MAD-S and D3, 2 runs (48 to 56 atoms): 153 to 351 s each on 16 vCPUs (AMD EPYC, Intel Xeon).", "rev-vdW-DF2 relaxation in VASP, with the learned potential PET-MAD-S choosing the steps, 8 runs (32 to 48 atoms): 211 to 495 s each on 16 vCPUs (AMD EPYC, Intel Xeon).", "single points in VASP, in rev-vdW-DF2, optB88-vdW, BEEF-vdW, 3 runs (32 to 48 atoms): 310 to 337 s each on 16 vCPUs (AMD EPYC, Intel Xeon).", "single points in VASP, in rev-vdW-DF2, with spin (48 atoms): 299 s on 16 vCPUs (AMD EPYC)."]}